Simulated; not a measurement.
{"formula": "Y2Pd3CuSn4", "space_group": "P-4m2", "property": "Bader charges", "method": {"name": "r²SCAN, with Bader's analysis of the density", "program": "our DFT code", "known_error": "In our tests on over 100 crystals, our DFT code's and VASP's mean charges of an element differed by 0.01 e in the median, and by about 0.3 e at most, in perchlorates, where our DFT code's match a calculation with all the electrons."}, "notes": ["Sites are numbered by element in the order of the structure's list, and are given only where an element's atoms differ by 0.05 e or more.", "A Bader charge is not an oxidation state: in a salt it's usually smaller, and in an alloy it also counts how the atoms share the space.", "Our own script averages the atoms' charges, and gives any maximum of the density on a bond between two like atoms of a non-metal or metalloid to those atoms.", "Electrons between the atoms, as in an electride, count as an atom's unless the density has a maximum there.", "The values leave out spin–orbit coupling."], "values": {"mean_charges_e": {"Y": 1.75, "Pd": -1.08, "Cu": -0.32, "Sn": 0.02}, "charges_of_unlike_sites_e": {"Pd1": -0.93, "Pd2": -1.16, "Sn1": 0.24, "Sn2": 0.23, "Sn3": -0.2}, "mean_basin_volumes_Å3": {"Y": 17.7, "Pd": 23.2, "Cu": 16.4, "Sn": 22.9}}, "structure": {"cell": {"a": 4.395, "c": 11.033}, "sites": [["Y", "2g", 0, 0.5, 0.2329], ["Pd", "1a", 0, 0, 0], ["Pd", "2g", 0, 0.5, 0.6382], ["Cu", "1b", 0.5, 0.5, 0], ["Sn", "1c", 0.5, 0.5, 0.5], ["Sn", "1d", 0, 0, 0.5], ["Sn", "2g", 0, 0.5, 0.8713]], "relaxed_in": "r²SCAN", "starting_structure": "a guess, made by putting other elements into a known structure and scaling its cell"}, "ground_state": {"method": "r²SCAN", "program": "our DFT code", "energy_above_hull_meV_per_atom": 52, "magnetic_order": "none"}, "run_times": {"this_property": ["Our DFT code, r²SCAN single point with Bader charges (10 atoms, 384 k-points): 42 s on 4 vCPUs (AMD EPYC)."]}}